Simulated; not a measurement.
{"series": "A film of polar (Pca2₁) Hf₀.₅Zr₀.₅O₂ (001), 8 cation planes thick, at the polar bulk's lattice, between Au(111) electrodes, polarised upwards, with one O moved from the film's outermost layer into the electrode", "what_changes": "the defect's depth, from the bottom", "about": "These values are gathered from the members' own records, and the series may have further members that aren't given here. A pair of members is compared in the methods that have both. The methods disagree on it if two put it in opposite orders, each by more than any stated margin, and it's otherwise too close to tell if one is within that margin. Signs are counted likewise. A percentage is null where the mean size is within the margin. Agreement between methods doesn't show that they're right.", "quantities": [{"quantity": "the energy to make the defect, in eV", "methods_and_checks": ["Each is a shorted, periodic stack at 0 K, relaxed in r²SCAN+rVV10 in VASP from one domain, with interfaces that the learned potential PET-MAD proposed. The other methods are single points on that structure. The electrodes are strained onto the film, by amounts and in cells that can differ between members. An alloy is one ordered arrangement. A stack with an electrode of pure Fe, Co or Ni has collinear spin, and any other has no spin, even if it's magnetic. A defect can trade electrons with the electrodes, and a charged one is then a sheet of charge, which can cost more than a dilute one would. Against measurements of which electrode takes more oxygen from Hf₀.₅Zr₀.₅O₂, three of four pairs are in the right order, which just misses our mark. TiN rightly comes before RuO₂, Mo and Pt, but W wrongly comes after Pt, by 0.3 eV (9%). Faces of nearly the same energy can have very different barriers, and the search can miss a lower one. Between HfO₂, Hf₀.₅Zr₀.₅O₂ and ZrO₂ on one electrode, beyond the usual shift between those films, 30% of the barriers differed by over 0.25 eV (14% of their mean), and the worst by 2.5 eV, which can reverse the change on switching. So such a difference may come from the face that was found, and not from the film or electrode."], "members": [{"member": "at the bottom face", "note": "There is one in 79 Å², and the emptied site is -1.3 Å above the bottom cation plane and the atom is -4.5 Å above the bottom cation plane. It has doubts on a distorted electrode and a change in the film itself.", "r²SCAN+rVV10": 3.45, "PBEsol": 3.22, "LDA": 3.08, "RPBE": 3.74}, {"member": "at the top face", "note": "There is one in 79 Å², and the emptied site is 18.0 Å above the bottom cation plane and the atom is 21.8 Å above the bottom cation plane. It has doubts on a distorted electrode and large moves of the atoms near its defect.", "r²SCAN+rVV10": 3.88, "PBEsol": 3.59, "LDA": 3.54, "RPBE": 3.71}], "agreement": {"margin": 0.05, "all methods": {"on_each_member's_sign": {"agree": 2, "disagree": 0}, "on_each_pair's_order": {"agree": 0, "disagree": 0, "too_close_to_tell": 1}}, "PBEsol against r²SCAN+rVV10": {"on_each_member's_sign": {"agree": 2, "disagree": 0}, "on_each_pair's_order": {"agree": 1, "disagree": 0}, "mean_difference": -0.26, "mean_absolute_difference_as_percent_of_the_mean_size": 7.1, "mean_absolute_difference_in_changes_between_members_as_percent_of_their_mean_size": 14.0}, "LDA against r²SCAN+rVV10": {"on_each_member's_sign": {"agree": 2, "disagree": 0}, "on_each_pair's_order": {"agree": 1, "disagree": 0}, "mean_difference": -0.355, "mean_absolute_difference_as_percent_of_the_mean_size": 9.7, "mean_absolute_difference_in_changes_between_members_as_percent_of_their_mean_size": 7.0}, "RPBE against r²SCAN+rVV10": {"on_each_member's_sign": {"agree": 2, "disagree": 0}, "on_each_pair's_order": {"agree": 0, "disagree": 0, "too_close_to_tell": 1}, "mean_difference": 0.06, "mean_absolute_difference_as_percent_of_the_mean_size": 6.3, "mean_absolute_difference_in_changes_between_members_as_percent_of_their_mean_size": 107.0}}}]}